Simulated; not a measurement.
{"formula": "ScMnNiGe2", "space_group": "I-4m2", "property": "Bader charges", "method": {"name": "r²SCAN, with Bader's analysis of the density", "program": "our DFT code", "known_error": "In our tests on over 100 crystals, our DFT code's and VASP's mean charges of an element differed by 0.01 e in the median, and by about 0.3 e at most, in perchlorates, where our DFT code's match a calculation with all the electrons."}, "notes": ["A Bader charge is not an oxidation state: in a salt it's usually smaller, and in an alloy it also counts how the atoms share the space.", "Our own script averages the atoms' charges, and gives any maximum of the density on a bond between two like atoms of a non-metal or metalloid to those atoms.", "Electrons between the atoms, as in an electride, count as an atom's unless the density has a maximum there.", "The remaining notes are on the crystal's structure and ground state.", "r²SCAN can give a metal moments that are too large, or that the real one lacks, and can choose the wrong order."], "caution": "The crystal's structure or ground state is in some doubt; see the notes after the results.", "structure": {"cell": {"a": 3.861, "c": 10.58}, "sites": [["Sc", "2a", 0, 0, 0], ["Mn", "2c", 0, 0.5, 0.25], ["Ni", "2d", 0, 0.5, 0.75], ["Ge", "4e", 0, 0, 0.3867]], "relaxed_in": "r²SCAN", "starting_structure": "a guess, made by putting other elements into a known structure and scaling its cell"}, "values": {"mean_charges_e": {"Sc": 1.59, "Mn": 0.54, "Ni": -0.35, "Ge": -0.89}, "mean_basin_volumes_Å3": {"Sc": 11.9, "Mn": 12.4, "Ni": 14.4, "Ge": 20.1}}, "ground_state": {"method": "r²SCAN", "program": "our DFT code", "energy_above_hull_meV_per_atom": 53, "magnetic_order": "antiferromagnetic"}, "notes_on_the_results": {"notes": ["The remaining notes are on the crystal's structure and ground state.", "A non-collinear magnetic order, of which none was calculated, is likely to be lower.", "In its magnetic order, a distortion strains the crystal by up to 0.5% and shifts atoms by up to 0.01 Å, which is averaged out in the structure that is given."]}, "run_times": {"this_property": ["Our DFT code, r²SCAN single point with Bader charges (20 atoms, 576 k-points, spin-polarised): 2.0 min on 16 vCPUs (AMD EPYC)."]}}